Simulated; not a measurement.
{"formula": "La2SiO4(CO3)", "space_group": "P-1", "property": "dielectric response", "method": {"name": "r²SCAN perturbation theory, at 0 K", "program": "dft", "known_error": "In our tests against measurements, in r²SCAN, electronic permittivities of main-group and closed-shell compounds were typically 4% too high (65 crystals), and static ones under 20 were 4% off (85, mostly measured at room temperature)."}, "notes": ["The indices and the reflectance, at normal incidence, hold well below the gap and above the vibrations, and the polarisability is by Clausius and Mossotti's relation. A single permittivity is a mean over directions, and the single index and the reflectance follow from the mean electronic permittivity. The principal indices are listed lowest first, and the birefringence is their spread.", "Tensors have x along a and y in the plane of a and b, and a Born tensor is that of the atom at its site's listed position, with a row for each direction of the field. An element's sites are numbered in the structure's order.", "The listed frequencies are harmonic, at Γ and transverse, with each degenerate set given once. Stability away from Γ wasn't calculated.", "The remaining notes are on the crystal's structure and ground state.", "The gap in r²SCAN is typically 20 to 30% too narrow, by our tests."], "structure": {"cell": {"a": 6.751, "b": 6.759, "c": 7.028, "alpha": 94.42, "beta": 117.38, "gamma": 90.76}, "sites": [["La", "2i", 0.2177, 0.361, 0.2888], ["La", "2i", 0.2496, 0.0956, 0.7886], ["Si", "2i", 0.2471, 0.8502, 0.2711], ["C", "2i", 0.3155, 0.5969, 0.7666], ["O", "2i", 0.0141, 0.723, 0.1013], ["O", "2i", 0.1628, 0.0181, 0.3987], ["O", "2i", 0.1735, 0.7255, 0.7531], ["O", "2i", 0.2407, 0.4244, 0.6617], ["O", "2i", 0.3647, 0.9706, 0.1539], ["O", "2i", 0.4036, 0.6916, 0.4278], ["O", "2i", 0.475, 0.3613, 0.1201]], "relaxed_in": "r²SCAN", "starting_structure": "a guess, made by putting other elements into another crystal's structure, and relaxing or resizing it with learned potentials"}, "values": {"static_permittivity": 13.3, "electronic_permittivity": 3.46, "ionic_permittivity": 9.88, "refractive_index": 1.86, "principal_refractive_indices": [1.8, 1.882, 1.895], "birefringence": 0.095, "reflectance_below_the_gap": 0.09, "electronic_polarisability_Å3_per_formula_unit": 15.2, "static_permittivity_tensor": [[13.0, -2.3, 0.9], [-2.3, 14.8, -0.2], [0.9, -0.2, 12.2]], "electronic_permittivity_tensor": [[3.51, -0.02, 0.12], [-0.02, 3.52, 0.1], [0.12, 0.1, 3.34]], "born_charges_e": [{"site": "La1", "mean": 4.17, "tensor": [[4.21, 0.22, 0.18], [0.13, 3.99, 0.26], [0.29, 0.08, 4.29]]}, {"site": "La2", "mean": 4.19, "tensor": [[4.17, 0, 0], [0.05, 4.29, -0.09], [-0.07, 0.14, 4.1]]}, {"site": "Si", "mean": 3.23, "tensor": [[3.38, 0.14, -0.04], [-0.1, 3.39, -0.21], [0, -0.04, 2.94]]}, {"site": "C", "mean": 2.58, "tensor": [[3.01, -0.72, 1.11], [-0.46, 3.17, 1.13], [0.99, 0.84, 1.55]]}, {"site": "O1", "mean": -2.19, "tensor": [[-2.18, 0.12, -0.41], [0.15, -1.84, -0.36], [-0.42, -0.36, -2.54]]}, {"site": "O2", "mean": -2.22, "tensor": [[-2.2, 0.01, 0.24], [0.08, -2.23, -0.31], [0.25, -0.4, -2.25]]}, {"site": "O3", "mean": -1.8, "tensor": [[-2.32, 0.75, -0.24], [0.65, -2.3, -0.09], [-0.21, -0.15, -0.79]]}, {"site": "O4", "mean": -1.92, "tensor": [[-1.14, -0.15, 0.09], [-0.18, -2.93, -0.67], [0.07, -0.52, -1.69]]}, {"site": "O5", "mean": -2.16, "tensor": [[-2.63, -0.26, 0.39], [-0.14, -1.86, 0.47], [0.34, 0.45, -1.97]]}, {"site": "O6", "mean": -2.1, "tensor": [[-1.78, 0.11, -0.66], [0.13, -2.49, 0.35], [-0.65, 0.35, -2.04]]}, {"site": "O7", "mean": -1.77, "tensor": [[-2.52, -0.24, -0.64], [-0.3, -1.2, -0.48], [-0.58, -0.38, -1.6]]}], "infrared_active_frequencies_cm-1": [68, 112, 125, 149, 163, 174, 195, 204, 219, 229, 237, 249, 263, 278, 314, 420, 440, 473, 503, 519, 680, 720, 820, 833, 840, 878, 925, 1109, 1436, 1460], "permittivity_that_each_adds": [0.9, 0.76, 0.14, 0.59, 1.12, 1.35, 0.73, 0.54, 1.0, 0.08, 0.93, 0.43, 0.19, 0.05, 0.07, 0.01, 0.01, 0.1, 0.08, 0.08, 0.0, 0.0, 0.13, 0.07, 0.02, 0.15, 0.13, 0.0, 0.1, 0.1], "other_optical_frequencies_cm-1": [65, 86, 93, 121, 128, 146, 156, 170, 186, 198, 220, 224, 237, 249, 255, 264, 302, 325, 359, 401, 496, 517, 539, 681, 721, 826, 834, 847, 885, 952, 1110, 1402, 1466], "highest_polar_longitudinal_frequency_cm-1": 1527}, "ground_state": {"method": "r²SCAN", "program": "dft", "energy_above_hull_meV_per_atom": 0, "magnetic_order": "none"}, "notes_on_the_results": {"notes": ["Of the 9.88 that the ions add to the mean permittivity, 1.35 comes from the vibration at 174 cm⁻¹ (kinetic energy 68% O and 22% La), 1.12 from that at 163 cm⁻¹ (60% O and 34% La) and 1.00 from that at 219 cm⁻¹ (66% O, 16% Si and 14% La). The lowest vibration that adds 0.1 or more is at 68 cm⁻¹ (70% La and 27% O), and adds 0.90. The polar vibrations' mean frequency, weighted by what each adds and taken over inverse squares, is 147 cm⁻¹.", "The lowest optical vibration's kinetic energy is 80% La and 16% O, and the highest one's 74% C and 26% O.", "The structure's symmetry forbids piezoelectricity."]}, "run_times": {"this_property": ["r²SCAN DFPT Γ-point phonons, permittivity and Born charges with their ground state (22 atoms, 48 k-points, further k-points of its own for the field's response): 55 s on 16 vCPUs (AMD EPYC)."]}}